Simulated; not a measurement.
{"material": "I-42d MgGeP₂(110) on P-3m1 SrMg₂Sb₂(0001)", "family": "junctions of semiconductors and insulators", "design": {"substrate": "SrMg2Sb2", "film": "MgGeP2", "fit": 1}, "method": "One abrupt interface between two stoichiometric slabs in vacuum, at 0 K, with the film strained to the substrate. Indices are on the axes of each space group's standard setting. Each crystal was relaxed beforehand in r²SCAN+rVV10 in VASP. The learned potential PET-MAD ranked its faces and endings, and with D3 chose the arrangement, and but for magnetic metals and some other magnets set the film's thinning and inner displacements and each slab's far face, which DFT holds as they are. r²SCAN+rVV10 in our DFT code (PAW, 480 eV, dipole correction) relaxed up to 6 Å on each side of the interface, and the same atoms of each slab alone, for up to three pairs of endings. The values are those of the pair with the highest work of separation less the cost of its two cuts, which is the potential's less what the bare slabs gain in DFT. Band edges are those of the unstrained bulk crystals in HSE06, plus any spin–orbit shift from r²SCAN in VASP, lined up by the atoms' potentials in each slab's middle, and followed to the interface along any field there.", "check_against_measurements": {"summary": "The valence offsets were compared with published measurements on 103 pairs, whatever face was measured, and the conduction offsets on 40, many of them derived from measured gaps. They were 0.91 and 0.93 eV off (root mean square). Half of the valence offsets were within 0.38 eV, but 19 missed by over 1 eV, and the worst by 3.9 eV. Sorted afterwards, those with a face that is said to be made neutral by a partly filled plane, or with a warning of a field, did no better than predicting no change, and those with a gap of over 6 eV were about 1.2 eV off. The work and the dipole are unchecked. About a fifth of the library was added after this comparison: most of its magnets, ordered alloys and semimetals, every crystal of over 24 atoms, and those with Pr, Nd or a noble gas.", "properties": {"valence offset": {"bar": "missed, with a mean error in a change of 0.92 eV, against a bar of 0.35 and 1.76 for predicting no change", "least_change_taken_as_resolved": "0.95 eV"}, "conduction offset": {"bar": "missed, with a mean error in a change of 0.70 eV, against a bar of 0.35 and 1.42 for predicting no change", "least_change_taken_as_resolved": "0.95 eV"}}}, "known_limit": "Our DFT code often warns that a k-mesh, which is shifted off Γ, lacks the crystal's symmetry. For 107 bulk crystals with that warning, the HSE06 gaps were within 0.1 eV of VASP's. Its effect on the slabs is untested.", "warnings": ["Nothing tests how far the two crystals would react in time, or whether this interface could be grown. Other faces, endings or oxygen contents can give very different values."], "substrate": {"formula": "SrMg2Sb2", "space_group": "P-3m1", "lattice_lengths_A": [4.714, 4.714, 7.824], "face": "(0001)", "cells_in_the_ending": 1, "outer_planes_before_relaxing": "Mg, Sb at 0.9 Å, Sr at 2.9 Å", "on_the_relaxed_bare_face": "each element's outermost atom lies at a depth of 0.0 Å for Mg, 0.6 Å for Sb and 2.7 Å for Sr", "hse06_gap_eV": 1.29, "r2scan_rvv10_gap_without_spin_orbit_coupling_eV": 1.3, "spin_orbit_coupling_included": true, "bare_ionisation_energy_eV": 4.08, "bare_electron_affinity_eV": 2.78}, "film": {"formula": "MgGeP2", "space_group": "I-42d", "lattice_lengths_A": [5.746, 5.746, 10.588], "face": "(110)", "cells_in_the_ending": 1, "outer_planes_before_relaxing": "MgGeP₂, MgGeP₂ at 2.2 Å", "on_the_relaxed_bare_face": "each element's outermost atom lies at a depth of 0.0 Å for P, 0.7 Å for Mg and 0.8 Å for Ge", "note": "The lattice lengths are the unstrained crystal's, and the bare levels the strained film's.", "hse06_gap_eV": 2.09, "r2scan_rvv10_gap_without_spin_orbit_coupling_eV": 1.67, "spin_orbit_coupling_included": true, "bare_ionisation_energy_eV": 5.85, "bare_electron_affinity_eV": 3.77}, "fit": "3 cells of MgGeP₂(110) on 7 of SrMg₂Sb₂(0001), with [1-10] along [1-100], in 134.7 Å² and 213 atoms; the film is strained by +3.9% and +0.5% in the plane and −1.8% along its normal", "values": {"valence_offset_eV": -0.84, "conduction_offset_eV": -0.05, "work_of_separation_J_per_m2": 0.79, "shortest_distance_across_A": 2.46, "interface_dipole_eV": 0.93, "alignment": "between types I and II, as the two conduction edges are nearly level"}, "standard_errors": {}, "definitions": {"valence_offset_eV": "The film's valence edge less the substrate's.", "conduction_offset_eV": "The film's conduction edge less the substrate's.", "work_of_separation_J_per_m2": "The energy to part the interface into two relaxed slabs, with the film still strained.", "shortest_distance_across_A": "The shortest distance between an atom of the substrate and one of the film.", "interface_dipole_eV": "How far joining raises the film's levels against the substrate's, from where a common vacuum level puts them."}, "search": ["the learned potential PET-MAD, with D3's dispersion, relaxed 32 placings, and has a work of separation of 0.86 J/m² for this one", "SrMg₂Sb₂ ends, before relaxing and in one cell of its face, in Mg, Sb at 0.9 Å, Sr at 2.9 Å", "MgGeP₂ ends, before relaxing and in one cell of its face, in MgGeP₂, MgGeP₂ at 2.2 Å"], "other_endings": [], "bonding": "shortest distance across 2.46 Å (P–Mg, the film's atom first); contacts within 1.17 times their covalent radii and 0.7 Å of both atoms' shortest: P–Mg 4.5 per nm² at 2.46–2.79 Å, Ge–Sb 1.5 per nm² at 2.79–2.90 Å, Mg–Sb 1.5 per nm² at 2.97–3.10 Å, Mg–Mg 0.7 per nm² at 3.18 Å", "structure": {"cell_A": [[0.0, 8.164, 0.0], [-16.498, -4.082, 0.0], [0.0, 0.0, 53.76]], "symbols": "Mg Sb Sr Sb Mg Mg Sb Sr Sb Mg Mg Sb Sr Sb Mg Mg Sb Sr Sb Mg Mg Sb Sr Sb Mg Mg Sb Sr Sb Mg Mg Sb Sr Sb Mg Mg Sb Sr Sb Mg Mg Sb Sr Sb Mg Mg Sb Sr Sb Mg Mg Sb Sr Sb Mg Mg Sb Sr Sb Mg Mg Sb Sr Sb Mg Mg Sb Sr Sb Mg Mg Sb Sr Sb Mg Mg Sb Sr Sb Mg Mg Sb Sr Sb Mg Mg Sb Sr Sb Mg Mg Sb Sr Sb Mg Mg Sb Sr Sb Mg Mg Sb Sr Sb Mg P Mg Ge P P Mg Ge P P Mg Ge P P Mg Ge P P Mg Ge P P Mg Ge P P Mg Ge P P Mg Ge P P Mg Ge P P Mg Ge P P Mg Ge P P Mg Ge P P Mg Ge P P Mg Ge P P Mg Ge P P Mg Ge P P Mg Ge P P Mg Ge P P Mg Ge P P Mg Ge P P Mg Ge P P Mg Ge P P Mg Ge P P Mg Ge P P Mg Ge P P Mg Ge P P Mg Ge P", "substrate_atoms": 105, "positions_from_the_learned_potential_A": [[-11.79, 1.36, 7.01], [-14.14, 2.72, 7.57], [-14.14, 0.0, 9.67], [-11.78, 1.36, 11.67], [-14.14, 2.72, 12.56], [-11.78, 1.36, 14.57], [-14.14, 2.72, 15.46], [-14.14, 0.0, 17.48], [-11.78, 1.36, 19.49], [-14.14, 2.72, 20.39], [-11.78, 1.36, 22.39], [-14.14, 2.72, 23.29], [-14.14, -0.02, 25.3], [-11.97, 1.42, 27.16], [-14.36, 2.75, 27.98], [-7.07, 1.36, 7.01], [-9.43, 2.72, 7.57], [-9.42, 0.0, 9.67], [-7.07, 1.36, 11.67], [-9.43, 2.72, 12.56], [-7.07, 1.36, 14.57], [-9.43, 2.72, 15.46], [-9.43, -0.0, 17.48], [-7.07, 1.36, 19.49], [-9.43, 2.72, 20.39], [-7.07, 1.36, 22.39], [-9.43, 2.72, 23.29], [-9.42, 0.04, 25.4], [-7.33, 1.35, 27.91], [-9.86, 2.9, 28.13], [-9.43, 5.45, 7.01], [-11.79, -1.36, 7.57], [-11.78, 4.08, 9.67], [-9.43, 5.44, 11.67], [-11.78, -1.36, 12.56], [-9.43, 5.44, 14.57], [-11.78, -1.36, 15.46], [-11.78, 4.08, 17.48], [-9.43, 5.44, 19.49], [-11.78, -1.36, 20.39], [-9.43, 5.44, 22.39], [-11.78, -1.36, 23.29], [-11.73, 4.17, 25.38], [-9.14, 5.52, 27.37], [-11.37, -1.08, 28.31], [-2.36, 1.36, 7.01], [-4.72, 2.72, 7.57], [-4.71, 0.0, 9.67], [-2.36, 1.36, 11.67], [-4.71, 2.72, 12.56], [-2.36, 1.36, 14.57], [-4.71, 2.72, 15.46], [-4.71, -0.0, 17.48], [-2.36, 1.36, 19.49], [-4.71, 2.72, 20.39], [-2.36, 1.36, 22.39], [-4.71, 2.72, 23.29], [-4.67, 0.03, 25.3], [-2.41, 1.26, 27.49], [-4.88, 2.93, 28.13], [-4.72, 5.45, 7.01], [-7.07, -1.36, 7.57], [-7.07, 4.08, 9.67], [-4.71, 5.44, 11.67], [-7.07, -1.36, 12.56], [-4.71, 5.44, 14.57], [-7.07, -1.36, 15.46], [-7.07, 4.08, 17.48], [-4.71, 5.44, 19.49], [-7.07, -1.36, 20.39], [-4.71, 5.44, 22.39], [-7.07, -1.36, 23.29], [-7.11, 4.07, 25.3], [-4.66, 5.42, 26.84], [-6.39, -1.33, 28.45], [-14.14, -2.72, 7.01], [-0.0, 2.72, 7.57], [-16.5, -4.08, 9.67], [-14.14, -2.72, 11.67], [-0.0, 2.72, 12.56], [-14.14, -2.72, 14.57], [-0.0, 2.72, 15.46], [0.0, 0.0, 17.48], [-14.14, -2.72, 19.49], [-0.0, 2.72, 20.39], [-14.14, -2.72, 22.39], [-0.0, 2.72, 23.29], [-0.07, 0.01, 25.35], [-13.92, -2.58, 27.67], [-0.1, 2.82, 28.21], [-0.0, 5.45, 7.01], [-2.36, 6.81, 7.57], [-2.35, 4.08, 9.67], [-0.0, 5.44, 11.67], [-2.36, 6.8, 12.56], [-0.0, 5.44, 14.57], [-2.36, 6.8, 15.46], [-2.36, 4.08, 17.48], [-0.0, 5.44, 19.49], [-2.36, 6.8, 20.39], [-0.0, 5.44, 22.39], [-2.36, 6.8, 23.29], [-2.35, 3.96, 25.25], [-0.04, 5.37, 26.96], [-2.31, 6.54, 28.13], [-10.14, 3.09, 46.75], [-3.49, 1.14, 46.07], [-9.09, 1.34, 45.95], [-10.18, -0.66, 46.4], [-7.25, 1.27, 44.56], [-5.89, -0.88, 44.51], [-5.92, 3.21, 44.42], [-12.75, 1.06, 44.26], [-10.02, -0.99, 42.52], [-8.65, 1.16, 42.39], [-3.16, 1.18, 42.38], [-10.02, 3.34, 42.32], [-12.75, 1.3, 40.52], [-5.9, 3.21, 40.4], [-5.89, -0.87, 40.4], [-7.25, 1.04, 40.29], [-9.99, 3.08, 38.52], [-3.15, 1.17, 38.41], [-8.64, 1.17, 38.41], [-10.0, -0.74, 38.29], [-7.25, 1.3, 36.53], [-5.9, -0.87, 36.41], [-5.89, 3.21, 36.41], [-12.74, 1.04, 36.3], [-9.98, -1.0, 34.56], [-8.65, 1.19, 34.39], [-3.14, 1.15, 34.41], [-10.03, 3.36, 34.3], [-12.73, 1.28, 32.59], [-5.9, 3.26, 32.44], [-5.89, -0.84, 32.44], [-7.19, 1.09, 32.3], [-9.87, 3.06, 30.63], [-8.84, 5.36, 30.45], [-8.61, 1.09, 30.46], [-10.08, -0.65, 30.43], [-4.64, -0.99, 46.75], [-14.49, 1.14, 46.07], [-3.59, 5.42, 45.95], [-4.68, 3.42, 46.4], [-1.75, 5.35, 44.56], [-0.39, 3.2, 44.51], [-0.42, 7.3, 44.42], [-7.25, 5.14, 44.26], [-4.52, 3.09, 42.52], [-3.15, 5.25, 42.39], [-14.15, 1.18, 42.38], [-4.52, -0.74, 42.32], [-7.25, 5.38, 40.52], [-0.4, 7.29, 40.4], [-0.39, 3.21, 40.4], [-1.75, 5.12, 40.29], [-4.5, -1.0, 38.52], [-14.15, 1.17, 38.41], [-3.14, 5.25, 38.41], [-4.5, 3.34, 38.29], [-1.75, 5.38, 36.53], [-0.4, 3.21, 36.41], [-0.39, 7.29, 36.41], [-7.25, 5.12, 36.3], [-4.49, 3.07, 34.55], [-3.15, 5.25, 34.41], [-14.15, 1.17, 34.45], [-4.5, -0.75, 34.32], [-7.27, 5.42, 32.51], [-0.34, 7.27, 32.39], [-0.49, 3.22, 32.47], [-1.74, 5.18, 32.33], [-4.68, -1.03, 30.48], [-3.23, 1.18, 30.38], [-3.14, 5.25, 30.41], [-4.45, 3.38, 30.48], [-15.63, -0.99, 46.75], [-8.99, 5.22, 46.07], [-14.58, -2.74, 45.95], [-15.68, 3.42, 46.4], [-12.75, -2.81, 44.56], [-11.39, 3.2, 44.51], [-11.42, -0.87, 44.42], [-1.75, 1.06, 44.26], [-15.52, 3.09, 42.52], [-14.14, -2.92, 42.39], [-8.65, 5.26, 42.38], [-15.52, -0.74, 42.32], [-1.75, 1.3, 40.52], [-11.4, -0.87, 40.4], [-11.38, 3.21, 40.4], [-12.74, -3.04, 40.29], [-15.49, -1.0, 38.52], [-8.65, 5.25, 38.41], [-14.13, -2.91, 38.41], [-15.5, 3.34, 38.29], [-12.75, -2.78, 36.53], [-11.4, 3.21, 36.41], [-11.38, -0.87, 36.41], [-1.75, 1.04, 36.3], [-15.47, 3.1, 34.54], [-14.08, -2.9, 34.33], [-8.63, 5.25, 34.4], [-15.49, -0.76, 34.3], [-1.75, 1.24, 32.52], [-11.39, -0.86, 32.48], [-11.4, 3.21, 32.39], [-12.72, -3.02, 32.1], [-15.63, -1.08, 30.57], [-14.45, 1.16, 30.79], [-14.34, -3.05, 30.37], [-15.64, 3.25, 30.15]], "relaxed_positions_A": [[-11.79, 1.36, 7.01], [-14.14, 2.72, 7.57], [-14.14, 0.0, 9.67], [-11.78, 1.36, 11.67], [-14.14, 2.72, 12.56], [-11.78, 1.36, 14.57], [-14.14, 2.72, 15.46], [-14.14, 0.0, 17.48], [-11.78, 1.36, 19.49], [-14.14, 2.72, 20.39], [-11.78, 1.36, 22.39], [-14.14, 2.72, 23.29], [-14.14, 0.0, 25.29], [-11.98, 1.44, 27.22], [-14.36, 2.78, 27.99], [-7.07, 1.36, 7.01], [-9.43, 2.72, 7.57], [-9.42, 0.0, 9.67], [-7.07, 1.36, 11.67], [-9.43, 2.72, 12.56], [-7.07, 1.36, 14.57], [-9.43, 2.72, 15.46], [-9.43, 0.0, 17.48], [-7.07, 1.36, 19.49], [-9.43, 2.72, 20.39], [-7.07, 1.36, 22.39], [-9.43, 2.72, 23.29], [-9.44, 0.04, 25.38], [-7.34, 1.33, 27.9], [-9.86, 2.9, 28.17], [-9.43, 5.45, 7.01], [-11.79, -1.36, 7.57], [-11.78, 4.08, 9.67], [-9.43, 5.44, 11.67], [-11.78, -1.36, 12.56], [-9.43, 5.44, 14.57], [-11.78, -1.36, 15.46], [-11.78, 4.08, 17.48], [-9.43, 5.44, 19.49], [-11.78, -1.36, 20.39], [-9.43, 5.44, 22.39], [-11.78, -1.36, 23.29], [-11.74, 4.14, 25.34], [-9.13, 5.51, 27.38], [-11.37, -1.07, 28.32], [-2.36, 1.36, 7.01], [-4.72, 2.72, 7.57], [-4.71, 0.0, 9.67], [-2.36, 1.36, 11.67], [-4.71, 2.72, 12.56], [-2.36, 1.36, 14.57], [-4.71, 2.72, 15.46], [-4.71, 0.0, 17.48], [-2.36, 1.36, 19.49], [-4.71, 2.72, 20.39], [-2.36, 1.36, 22.39], [-4.71, 2.72, 23.29], [-4.69, 0.01, 25.26], [-2.41, 1.32, 27.53], [-4.9, 2.88, 28.08], [-4.72, 5.45, 7.01], [-7.07, -1.36, 7.57], [-7.07, 4.08, 9.67], [-4.71, 5.44, 11.67], [-7.07, -1.36, 12.56], [-4.71, 5.44, 14.57], [-7.07, -1.36, 15.46], [-7.07, 4.08, 17.48], [-4.71, 5.44, 19.49], [-7.07, -1.36, 20.39], [-4.71, 5.44, 22.39], [-7.07, -1.36, 23.29], [-7.09, 4.1, 25.28], [-4.6, 5.44, 27.0], [-6.58, -1.4, 28.38], [-14.14, -2.72, 7.01], [-0.0, 2.72, 7.57], [-16.5, -4.08, 9.67], [-14.14, -2.72, 11.67], [0.0, 2.72, 12.56], [-14.14, -2.72, 14.57], [0.0, 2.72, 15.46], [0.0, 0.0, 17.48], [-14.14, -2.72, 19.49], [0.0, 2.72, 20.39], [-14.14, -2.72, 22.39], [0.0, 2.72, 23.29], [-0.04, 0.0, 25.28], [-13.87, -2.56, 27.71], [-0.04, 2.81, 28.22], [-0.0, 5.45, 7.01], [-2.36, 6.81, 7.57], [-2.35, 4.08, 9.67], [0.0, 5.44, 11.67], [-2.36, 6.8, 12.56], [0.0, 5.44, 14.57], [-2.36, 6.8, 15.46], [-2.36, 4.08, 17.48], [0.0, 5.44, 19.49], [-2.36, 6.8, 20.39], [0.0, 5.44, 22.39], [-2.36, 6.8, 23.29], [-2.34, 3.99, 25.23], [-0.06, 5.38, 27.05], [-2.29, 6.69, 27.96], [-10.14, 3.07, 46.78], [-3.49, 1.12, 46.1], [-9.09, 1.32, 45.97], [-10.18, -0.69, 46.43], [-7.25, 1.25, 44.59], [-5.89, -0.9, 44.54], [-5.92, 3.19, 44.45], [-12.75, 1.04, 44.29], [-10.02, -1.01, 42.55], [-8.65, 1.14, 42.42], [-3.16, 1.16, 42.41], [-10.02, 3.32, 42.35], [-12.75, 1.28, 40.55], [-5.9, 3.19, 40.43], [-5.89, -0.89, 40.43], [-7.25, 1.02, 40.32], [-10.0, 3.06, 38.55], [-3.15, 1.15, 38.44], [-8.64, 1.15, 38.44], [-10.0, -0.76, 38.32], [-7.25, 1.28, 36.56], [-5.9, -0.89, 36.44], [-5.89, 3.19, 36.44], [-12.74, 1.02, 36.33], [-9.97, -1.02, 34.6], [-8.66, 1.16, 34.42], [-3.13, 1.12, 34.44], [-10.02, 3.32, 34.33], [-12.72, 1.25, 32.61], [-5.98, 3.2, 32.57], [-5.89, -0.89, 32.5], [-7.21, 1.02, 32.32], [-9.86, 3.05, 30.67], [-8.85, 5.36, 30.47], [-8.63, 1.07, 30.48], [-10.09, -0.66, 30.45], [-4.64, -1.01, 46.78], [-14.49, 1.12, 46.1], [-3.59, 5.4, 45.97], [-4.68, 3.4, 46.43], [-1.75, 5.33, 44.59], [-0.39, 3.18, 44.54], [-0.42, 7.27, 44.45], [-7.25, 5.12, 44.29], [-4.52, 3.07, 42.55], [-3.15, 5.23, 42.42], [-14.15, 1.16, 42.41], [-4.52, -0.76, 42.35], [-7.25, 5.36, 40.55], [-0.4, 7.27, 40.43], [-0.39, 3.19, 40.43], [-1.75, 5.1, 40.32], [-4.5, -1.02, 38.55], [-14.15, 1.15, 38.44], [-3.14, 5.23, 38.44], [-4.5, 3.32, 38.32], [-1.75, 5.36, 36.56], [-0.4, 3.19, 36.44], [-0.39, 7.27, 36.44], [-7.25, 5.1, 36.33], [-4.47, 3.06, 34.58], [-3.14, 5.23, 34.45], [-14.15, 1.15, 34.46], [-4.48, -0.78, 34.36], [-7.27, 5.38, 32.53], [-0.3, 7.26, 32.39], [-0.45, 3.16, 32.46], [-1.76, 5.14, 32.26], [-4.74, -1.13, 30.45], [-3.15, 1.06, 30.39], [-3.57, 5.03, 30.83], [-4.61, 3.12, 30.51], [-15.63, -1.01, 46.78], [-8.99, 5.2, 46.1], [-14.58, -2.76, 45.97], [-15.68, 3.4, 46.43], [-12.75, -2.83, 44.59], [-11.39, 3.18, 44.54], [-11.42, -0.89, 44.45], [-1.76, 1.04, 44.29], [-15.52, 3.07, 42.55], [-14.14, -2.94, 42.42], [-8.66, 5.24, 42.41], [-15.52, -0.76, 42.35], [-1.75, 1.28, 40.55], [-11.4, -0.89, 40.43], [-11.38, 3.19, 40.43], [-12.74, -3.06, 40.32], [-15.49, -1.02, 38.55], [-8.65, 5.23, 38.44], [-14.14, -2.93, 38.44], [-15.5, 3.32, 38.32], [-12.75, -2.81, 36.56], [-11.4, 3.19, 36.44], [-11.38, -0.89, 36.44], [-1.75, 1.02, 36.33], [-15.49, 3.07, 34.56], [-14.1, -2.93, 34.37], [-8.64, 5.22, 34.44], [-15.52, -0.78, 34.32], [-1.75, 1.2, 32.54], [-11.37, -0.88, 32.53], [-11.39, 3.19, 32.42], [-12.7, -3.03, 32.18], [-15.6, -1.08, 30.57], [-14.33, 1.14, 30.71], [-14.3, -3.05, 30.43], [-15.6, 3.25, 30.19]], "largest_force_eV_per_A": 0.037}, "run_times": ["structure search with the learned potential PET-MAD and D3 (213 atoms): 277 s on 16 vCPUs (Intel Xeon).", "r²SCAN+rVV10 potentials and edges of a bulk crystal in our DFT code, 2 runs (5 to 8 atoms): 5 to 6 s each on 16 vCPUs (AMD EPYC).", "HSE06 band edges of a bulk crystal in our DFT code, 2 runs (5 to 8 atoms): 10 to 12 s each on 16 vCPUs (AMD EPYC).", "r²SCAN+rVV10 relaxation of a slab in our DFT code, 3 runs (105 to 213 atoms): 122 to 1,735 s each on 16 vCPUs (Intel Xeon).", "r²SCAN+rVV10 single point of a slab in our DFT code, 3 runs (105 to 213 atoms): 127 to 955 s each on 16 vCPUs (Intel Xeon)."]}